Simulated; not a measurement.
{"property": "structure and energy of a dislocation's core", "host": "InP", "host_structure": "zinc-blende", "dislocation": "perfect screw dislocation", "burgers_vector": "1/2⟨110⟩, 4.18 Å long", "line": "⟨110⟩", "form": "glide set, reconstructed with a double period", "series": "The perfect screw dislocation by host and by form, and the dislocations of InP.", "cell": "A periodic cell of 288 atoms, 8.4 Å long along the line, has two straight dislocations of opposite sign. Each lies 20 Å from the nearest other, and the cell was strained to cancel its mean stress, except along the line. They were begun undissociated, and the cell is too small for widely split partials.", "method": "Plane-wave PAW DFT, at 0 K, with no vibrations or spin–orbit coupling. Every run has a cutoff of 330 eV (the middle of its fade, and below the program's default for many elements) and Gaussian smearing of 0.01 eV. r²SCAN relaxed the structures, at its own lattice. The values in HSE06 and a dielectric-dependent r²SCAN hybrid (10.3% exact exchange, which is 1/ε∞ in r²SCAN) are single points on those. Each supercell's energy follows the DFT code's search for lower electronic states, magnetic ones included. Forces are under 0.005 eV/Å on a 1×1×2 k-mesh that is shifted by a quarter step. The final energies and bands are on Γ-centred meshes, of 1×1×6 in r²SCAN, and 1×1×4 in HSE06 and the dielectric-dependent r²SCAN hybrid.", "search": "Classical potentials, fitted to other crystals of this sort or to this one, relaxed 7580 starts from elasticity, some after heating. DFT relaxed 2 of their low or well-known forms. It also relaxed 3 from further searches in this crystal or its relatives, by DFT or with a potential's help. The learned potential PET-MAD then relaxed 320 random leaps from the lowest, and DFT relaxed 1 of its other forms. Only neutral, stoichiometric cells of this period were tried.", "definition": "Energies are for each Å of one dislocation, as the mean of the two. The excess is over the same atoms in the perfect crystal, and depends on this cell. The core's energy is that less the array's anisotropic elastic energy, such that a lone dipole of width d along x has 2 E_core + 2 K ln(d/b). So it depends on the choice of b as the core's radius. The excess volume is the cell's over the crystal's for the same atoms, at the crystal's length along the line. Forms are compared by the core's energy, with r²SCAN's elastic energies in every method.", "known_errors": "This kind of calculation missed its check against measurements. Only 4 of 11 HSE06 level depths were within a factor of 1.5 (median error 61%), and those of partials in CdTe, ZnSe and GaN, which charge each other in these cells, were 680–850% too deep. r²SCAN matched 9 of 11 imaged forms, no better than guessing, missing AlN's edge and GaN's mixed core. Two spacings in CdTe were 1% and 11% too wide. Energies and bond lengths are unchecked. For the lowest forms of 12 partials and Lomer dislocations, a cell with 1.8 times the atoms changed the core's energy by 0.005 eV/Å (2%) on average, and the array's HSE06 gap by 0.05 eV (5%). Split and metallic cores can change several times as much. In 19 random cases, twice as many leaps from another seed found a lower form twice, by up to 0.015 eV/Å (4%), and once missed the first search's, by 0.07 eV/Å (12%). In 58 tests of r²SCAN, PBEsol and RPBE on small cells, these settings gave forces within 0.5% of those at 600 eV with the default cores.", "doubts": ["Some of these results are doubtful; see the notes after them."], "excess_energy_eV_per_ang": {"r²SCAN": 0.667, "HSE06": 0.689, "dielectric-dependent r²SCAN hybrid": 0.7}, "in_r²SCAN": {"core_energy_eV_per_ang": 0.361, "elastic_energy_eV_per_ang": 0.306, "prefactor_K_eV_per_ang": 0.277, "excess_volume_ang3_per_ang": 1.7, "crystal": {"lattice_ang": {"a": 5.907}, "stiffness_GPa": {"C11": 98, "C12": 53, "C44": 46}}}, "forms": {"energy_over_r²SCAN's_lowest_form_eV_per_ang": {"a bonding from a further search, split or spread over 9 Å": {"r²SCAN": 0.0, "HSE06": 0.0, "dielectric-dependent r²SCAN hybrid": 0.0}}}, "Kohn_Sham_levels": {"about": "In eV above the perfect crystal's valence edge, as the potential at the atoms farthest from the cores places it, and at the mesh's k-points. They include the shifts from the array's strain. Where has_gap is false, bands overlap or are partly filled. bands has up to four filled and four empty ones that reach into the gap (in a magnetic cell each is one spin's), each as its lowest and highest level, its filling, and at its end nearest mid-gap its shares within 2.3 bonds of each core (where an even spread gives 0.10).", "r²SCAN": {"crystal's_gap": 1.03, "highest_filled_level": 0.13, "lowest_empty_level": 0.93, "has_gap": true}, "HSE06": {"crystal's_gap": 1.36, "highest_filled_level": 0.14, "lowest_empty_level": 1.25, "has_gap": true, "bands": [[-0.19, 0.05, 1.0, 0.07, 0.08], [-0.16, 0.14, 1.0, 0.1, 0.1], [1.25, 2.09, 0.0, 0.13, 0.13]]}, "dielectric-dependent r²SCAN hybrid": {"crystal's_gap": 1.5, "highest_filled_level": 0.14, "lowest_empty_level": 1.39, "has_gap": true}}, "structure_in_r²SCAN": {"about": "z is along the line, and y normal to {111}. The atoms nearest to a core are given as element, x, y and z in Å from its middle, and Löwdin charge in e (less the cell's mean). Atoms count as bonded within 1.2 times the crystal's bond, and like ones that share no unlike neighbour within 1.22 times their covalent radii's sum and 1.4 bonds (1.5 if both lack a neighbour).", "cell_ang": [[22.11, -20.45, 2.09], [21.49, 20.45, -2.09], [0.0, 0.0, 8.35]], "one of the two cores": {"period_ang": 8.35, "in_8.35_ang_of_line": {"rings_of_3_4_5_or_7_atoms": {"5": 4, "7": 8}, "atoms_without_their_four_usual_neighbours": {"In bonded to 1 In and 3 P": 2, "P bonded to 3 In and 1 P": 2}}, "shortest_and_longest_bonds_ang": {"In–P": [2.52, 2.69], "P–P": [2.26, 2.26], "In–In": [2.95, 2.95]}, "least_and_greatest_bond_angle_deg": [90, 128], "least_and_greatest_Voronoi_volume_percent_over_the_crystal's": [-4.2, 11.0], "atoms": ["P 0.37 -0.27 6.97 -0.14", "P 0.37 -0.27 4.71 -0.14", "In -1.32 0.90 0.19 0.15", "In -1.30 0.93 3.14 0.15", "In 2.57 0.69 8.14 0.32", "In 0.26 -2.67 3.53 0.32", "In 2.68 0.73 4.22 0.30", "In 0.26 -2.78 7.45 0.30", "P -3.54 -0.01 4.05 -0.32", "P -1.24 3.34 7.61 -0.32", "P -3.66 -0.07 8.28 -0.31", "P 3.67 -0.14 1.98 -0.30", "P -1.23 3.47 3.39 -0.31", "P 1.41 -3.43 1.34 -0.30", "P 3.99 -0.19 6.18 -0.31", "P 2.43 3.17 0.63 -0.31", "P -2.12 -3.41 2.71 -0.31", "P 1.57 -3.70 5.49 -0.31", "P 2.45 3.24 4.85 -0.31", "P -2.17 -3.45 6.85 -0.31", "In -3.44 -2.53 4.66 0.32", "In -3.42 -2.57 0.51 0.32", "In 1.16 4.13 7.04 0.32", "In 1.21 4.12 2.83 0.32", "In 3.85 -2.69 1.64 0.31", "In 3.92 -2.73 5.81 0.31", "In -4.76 0.85 6.12 0.31"]}}, "notes_on_the_results": {"doubts": ["The lowest form here is split into two 30° partials, side by side. "]}, "run_times": ["r²SCAN relaxations of a clean dipole's atoms and cell, in the DFT code, 2 runs (288 atoms): 37 to 39 s each on one H200.", "r²SCAN single point of a clean dipole, with a search for lower electronic states, in the DFT code (288 atoms): 30 s on one H200.", "HSE06 single point of a clean dipole, with a search for lower electronic states, in the DFT code (288 atoms): 51 s on one H200.", "dielectric-dependent r²SCAN hybrid single point of a clean dipole, with a search for lower electronic states, in the DFT code (288 atoms): 68 s on one H100.", "a search for other forms of the cores, with the learned potential PET-MAD, 2 runs (288 atoms): 377 to 503 s each on 16 vCPUs (AMD EPYC).", "r²SCAN single point of the perfect supercell, with a search for lower electronic states, in the DFT code (288 atoms): 24 s on one H200.", "HSE06 single point of the perfect supercell, with a search for lower electronic states, in the DFT code (288 atoms): 36 s on one H200.", "dielectric-dependent r²SCAN hybrid single point of the perfect supercell, with a search for lower electronic states, in the DFT code (288 atoms): 47 s on one H200.", "r²SCAN relaxations of a clean dipole's atoms and cell, in the DFT code, 2 runs (288 atoms): 690 to 996 s each on 60 vCPUs (AMD EPYC)."]}